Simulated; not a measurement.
{"series": "Adsorption of compounds of Al on hydroxylated bixbyite Y₂O₃(111), with 3.1 bridging OH per nm²", "what_changes": "the ligands", "about": "These values are gathered from the members' own records, and the series may have further members that aren't given here. A pair of members is compared in the methods that have both. The methods disagree on it if two put it in opposite orders, each by more than any stated margin, and it's otherwise too close to tell if one is within that margin. Signs are counted likewise. A percentage is null where the mean size is within the margin. Agreement between methods doesn't show that they're right.", "quantities": [{"quantity": "adsorption energy, in eV", "methods_and_checks": ["Plane-wave PAW DFT, with one adsorbate in a periodic slab's cell. A learned potential proposed the poses, r²SCAN+rVV10 relaxed the best, and the other functionals took its lowest structure, which they relaxed again on metals and left as it was elsewhere, so another form may be lower in them. Each value is for the lowest structure found in which the adsorbate stays whole, counted from the clean slab and the free adsorbate, and is negative for binding. A member that reacted in every start, or in effect in its lowest structure, is missing. Reactions weren't searched for and no barrier was calculated, so a member with no remark on a lower product may be only metastable too. Members can also differ in their cell, as each one's coverage shows, and unlike surfaces in their slab's thickness and in how fully they're ended."], "members": [{"member": "AlCl3", "note": "0.5 per nm²; Al bonded to the surface's O at 1.73 Å, hydrogen-bonded; counted from the monomer, though its vapour can be largely dimers; its class is unchecked against measurements", "r²SCAN+rVV10": -4.12, "rev-vdW-DF2": -3.69, "RPBE-D3": -3.57, "HSE06-D3": -4.35, "ωB97M-V": -4.16}, {"member": "AlMe2Cl", "note": "0.5 per nm²; Al bonded to the surface's O at 1.77 Å; counted from the monomer, though its vapour can be largely dimers; its class is unchecked against measurements", "r²SCAN+rVV10": -3.38, "rev-vdW-DF2": -2.97, "RPBE-D3": -2.89, "HSE06-D3": -3.55, "ωB97M-V": -3.42}, {"member": "AlMe3", "note": "0.5 per nm²; Al bonded to the surface's O at 1.80 Å; counted from the monomer, though its vapour can be largely dimers; its class is unchecked against measurements", "r²SCAN+rVV10": -2.79, "rev-vdW-DF2": -2.38, "RPBE-D3": -2.34, "HSE06-D3": -2.92, "ωB97M-V": -2.79}, {"member": "AlMe2(OiPr)", "note": "0.5 per nm²; O bonded to the surface's Y at 2.40 Å; counted from the monomer, though its vapour can be largely dimers; its class is unchecked against measurements", "r²SCAN+rVV10": -3.59, "rev-vdW-DF2": -3.1, "RPBE-D3": -3.06, "HSE06-D3": -3.77, "ωB97M-V": -3.64}, {"member": "AlEt3", "note": "0.5 per nm²; Al bonded to the surface's O at 1.80 Å; counted from the monomer, though its vapour can be largely dimers; its class is unchecked against measurements", "r²SCAN+rVV10": -2.91, "rev-vdW-DF2": -2.45, "RPBE-D3": -2.45, "HSE06-D3": -3.12, "ωB97M-V": -2.94}], "agreement": {"margin": 0.05, "all methods": {"on_each_member's_sign": {"agree": 5, "disagree": 0}, "on_each_pair's_order": {"agree": 10, "disagree": 0}}, "rev-vdW-DF2 against r²SCAN+rVV10": {"on_each_member's_sign": {"agree": 5, "disagree": 0}, "on_each_pair's_order": {"agree": 10, "disagree": 0}, "mean_difference": 0.44, "mean_absolute_difference_as_percent_of_the_mean_size": 13.1, "mean_absolute_difference_in_changes_between_members_as_percent_of_their_mean_size": 6.3}, "RPBE-D3 against r²SCAN+rVV10": {"on_each_member's_sign": {"agree": 5, "disagree": 0}, "on_each_pair's_order": {"agree": 10, "disagree": 0}, "mean_difference": 0.496, "mean_absolute_difference_as_percent_of_the_mean_size": 14.8, "mean_absolute_difference_in_changes_between_members_as_percent_of_their_mean_size": 8.1}, "HSE06-D3 against r²SCAN+rVV10": {"on_each_member's_sign": {"agree": 5, "disagree": 0}, "on_each_pair's_order": {"agree": 10, "disagree": 0}, "mean_difference": -0.184, "mean_absolute_difference_as_percent_of_the_mean_size": 5.5, "mean_absolute_difference_in_changes_between_members_as_percent_of_their_mean_size": 7.2}, "ωB97M-V against r²SCAN+rVV10": {"on_each_member's_sign": {"agree": 5, "disagree": 0}, "on_each_pair's_order": {"agree": 10, "disagree": 0}, "mean_difference": -0.032, "mean_absolute_difference_as_percent_of_the_mean_size": 1.0, "mean_absolute_difference_in_changes_between_members_as_percent_of_their_mean_size": 3.3}}}]}